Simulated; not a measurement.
{"title": "In (adatom) + Al (top layer) → In (top layer) + Al (adatom), on AlN(11-20)", "sort": "incorporation of an adatom", "process": "epitaxy on AlN from the vapour, or its doping, pretreatment or contamination", "equation": "In (adatom) + Al (top layer) → In (top layer) + Al (adatom)", "surface": "AlN(11-20): the unreconstructed a-plane. It is clean.", "series": [{"series": "incorporation of an adatom, as the crystal changes (dopant: In; its sublattice: cation sites; face: (11-20); cover: none)", "what_changes": "the crystal", "here": "AlN"}, {"series": "incorporation of an adatom, as the face changes (dopant: In; its sublattice: cation sites; crystal: AlN; cover: none)", "what_changes": "the face", "here": "(11-20)"}, {"series": "incorporation of an adatom, as the dopant changes (its sublattice: cation sites; crystal: AlN; face: (11-20); cover: none)", "what_changes": "the dopant", "here": "In"}], "method": {"slab": "The slab has 5 atomic layers, and was built at the bulk's r²SCAN+rVV10 lattice constants. Its lowest layer is held, as is the underside's ending of H. The top's reconstruction and cover were chosen, and weren't tested against others. For this record DFT relaxed all but the 32 held atoms of the slab's 97 (Al₄₀InN₄₀H₁₆), in a periodic cell of 10.75 by 9.95 Å at 90° (1.07 nm²) that is 22.5 Å high.", "dft": "Plane-wave PAW DFT in our DFT code, with a cutoff of 510 eV (around which the plane waves fade out), a 2×2 mesh of k-points shifted from Γ by 0.5 and 0.5 of a step, Gaussian smearing of 0.02 eV and a dipole correction. Structures were converged on r²SCAN+rVV10's own forces, to 0.03 eV/Å unless a doubt says otherwise, by our optimiser, in which a learned potential only chooses the next point. Each energy is then a single point with a search for lower electronic states, magnetic ones included. The values in HSE06-D3(BJ), rev-vdW-DF2, RPBE and ωB97M-V are such single points on r²SCAN+rVV10's structures, and not those methods' own minima or saddles. RPBE has no dispersion term, so can put a state that dispersion binds, as it does a large adsorbed molecule, far too high.", "search": "Where a state's sites or forms were searched, that was done with the potential PET-MAD (PET-MAD-S 1.6, learned from r²SCAN without spin), with D3(BJ) added. DFT relaxed the lowest few, and its lowest is given, passing over any that were seen to have split or swapped atoms. A lower form may exist."}, "known_errors": ["This sort of energy hasn't been checked against measurements.", "On our structures, mostly of non-metals, VASP's single points repeated 133 of r²SCAN+rVV10's barriers to 0.008 eV on average (1% of their mean size), and 159 reaction energies to 0.012 eV (1%). A finer k-mesh moved such values by under 0.01 eV on average (under 1%), and by 0.17 eV at most.", "Energies are electronic ones, extrapolated to no smearing, with no zero-point, thermal or entropy terms and no spin–orbit coupling. They hold for this slab and coverage, and the slab's size wasn't varied for this case."], "values": [{"quantity": "incorporation energy", "definition": "The change in energy as an adatom of In and one Al atom of the top layer swap roles, which is negative where that is favoured. Each adatom is in the lowest place that was found near the site, other than those in which it enters the lattice, which can be lower. No path between the two was calculated.", "eV": {"r²SCAN+rVV10": 2.72, "HSE06-D3(BJ)": 2.76, "rev-vdW-DF2": 2.66, "RPBE": 2.73}, "agreement": "The slab's 3 methods with dispersion agree on the sign, and span 0.10 eV, or 4% of r²SCAN+rVV10's value. RPBE, without dispersion, has the same sign as r²SCAN+rVV10."}], "states": {"about": "All of these are r²SCAN+rVV10's, unless a key names another method. An atom's number is its place in the cell, and a bonded neighbour is any atom within about 1.3 times the sum of the covalent radii, which at a saddle can be a mere contact. Atoms' moments are Hirshfeld's. A slab's gap and edges are those of the whole thin slab at its k-points, surface states and underside included, so they aren't the material's own. Those points omit Γ, so they can overstate even the slab's gap, and serve only to compare states. The dipole is the whole cell's, and is positive where its positive end is on top.", "each": [{"state": "In as an adatom", "formula": "Al₄₀InN₄₀H₁₆", "forms_relaxed_by_dft": 1, "bonded_neighbours_Å": {"In97": "N7 2.49, Al9 2.90, Al13 2.92, Al25 3.25", "Al10": "N12 1.77, N7 1.83, N24 1.84"}, "bader_charges_e": {"In97": 0.12, "Al10": 2.44}, "moments_muB": {"cell": 1.0, "In97": 0.39, "Al13": 0.18, "Al9": 0.16}, "gap_eV": {"r²SCAN+rVV10": 1.4, "HSE06-D3(BJ)": 1.67}, "band_edges_from_the_vacuum_eV": {"r²SCAN+rVV10": {"highest_filled": -4.42, "lowest_empty": -3.03}, "HSE06-D3(BJ)": {"highest_filled": -4.53, "lowest_empty": -2.86}}, "dipole_e_Å": 0.83, "positions_Å": "N7 4.45 4.38 13.51; Al9 0.75 5.02 13.41; Al10 6.12 5.10 13.31; N12 6.27 6.86 13.49; Al13 4.59 7.57 13.47; N24 7.15 4.39 11.96; Al25 3.56 4.98 11.95; In97 3.03 5.70 15.08"}, {"state": "In in the top layer, and the Al atom that it displaced as an adatom nearby", "formula": "Al₄₀InN₄₀H₁₆", "forms_relaxed_by_dft": 7, "bonded_neighbours_Å": {"Al97": "N12 1.83, In10 2.68, Al14 2.78, Al30 2.99", "In10": "N7 2.09, N24 2.20, N12 2.39, Al97 2.68"}, "bader_charges_e": {"Al97": 0.81, "In10": 1.02}, "moments_muB": {"cell": 1.0, "In10": 0.36, "Al97": 0.14, "N12": 0.11}, "gap_eV": {"r²SCAN+rVV10": 0.98, "HSE06-D3(BJ)": 1.4}, "band_edges_from_the_vacuum_eV": {"r²SCAN+rVV10": {"highest_filled": -4.73, "lowest_empty": -3.75}, "HSE06-D3(BJ)": {"highest_filled": -4.91, "lowest_empty": -3.51}}, "dipole_e_Å": 0.88, "positions_Å": "N7 4.29 4.28 13.60; In10 6.32 4.69 13.91; N12 6.34 7.06 13.62; Al14 9.98 7.56 13.46; N24 7.21 4.36 11.93; Al30 7.20 7.49 11.96; Al97 7.69 6.80 14.83"}]}, "run_times": ["relaxations with the learned potential PET-MAD and D3(BJ), 2 runs (97 atoms): 63 to 215 s each on 8 vCPUs (AMD EPYC, Intel Xeon).", "r²SCAN+rVV10 relaxation in our DFT code, with the learned potential PET-MAD choosing the steps, 8 runs (97 atoms): 146 to 702 s each on 16 vCPUs (AMD EPYC, Intel Xeon).", "r²SCAN+rVV10 single point in our DFT code, with a search for lower electronic states, 8 runs (97 atoms): 65 to 664 s each on 16 vCPUs (AMD EPYC, Intel Xeon).", "rev-vdW-DF2 single point in our DFT code, with a search for lower electronic states, 2 runs (97 atoms): 78 to 125 s each on 16 vCPUs (AMD EPYC, Intel Xeon).", "RPBE single point in our DFT code, with a search for lower electronic states, 2 runs (97 atoms): 41 to 140 s each on 16 vCPUs (AMD EPYC, Intel Xeon).", "HSE06-D3(BJ) single point in our DFT code, with a search for lower electronic states, 2 runs (97 atoms): 348 to 992 s each on 16 vCPUs (Intel Xeon).", "ωB97M-V single point in our DFT code, with a search for lower electronic states (97 atoms): 1,127 s on 16 vCPUs (Intel Xeon)."]}